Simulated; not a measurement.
{"formula": "Ta3V2Ga3", "space_group": "P6_3/mcm", "property": "magnetic ground state among collinear orders", "method": {"name": "r²SCAN", "program": "dft", "known_error": "On metals of V to Ni other than oxides and halides in our tests, it told rightly whether a magnet has a net moment or is an antiferromagnet in 82 of 96, made strong magnets' net moments 14% too large on average, and gave moments to 13 of 22 that have no magnetic order. Its competing phases and elements may have used any of our builds. Put on one zero, their energies agreed within 0.13 meV per atom in nine of ten, but about one magnetic run in fifty ended in another state."}, "notes": ["The moments are spins alone, and a site's is that within a sphere whose radius is about 0.4 of its atom's shortest bond.", "The values with spin–orbit coupling rest on a further run, with no atom moved and the spins started along c. All the others leave it out.", "Plain r²SCAN's moments in the antiferromagnetic metals that we tested were about right where the measured ones are large, but 1 to 2 μB too high where those are about 2 μB or less. Plain r²SCAN also gives moments, small or large, to many metals that have no magnetic order."], "caution": "Some of these results are doubtful; see the notes after them.", "structure": {"cell": {"a": 7.549, "c": 5.038}, "sites": [["Ta", "6g", 0.2338, 0, 0.25], ["V", "4d", "1/3", "2/3", 0], ["Ga", "6g", 0.5928, 0, 0.25]], "relaxed_in": "r²SCAN", "starting_structure": "a guess, made by putting other elements into another crystal's structure, and relaxing or resizing it with learned potentials"}, "values": {"magnetic_order": "antiferromagnetic", "kind_of_order_is_decided_in_this_method": true, "net_moment_μB_per_formula_unit": 0.0, "site_moments_μB": {"V": [1.23, -1.23]}, "with_spin_orbit": {"sizes_of_spin_moments_μB": {"V": 1.22}}, "without_it_on_the_same_k_points": {"sizes_of_spin_moments_μB": {"V": 1.23}}, "list_of_orders": [{"order": "the ground state's order (spins opposed in all of the V–V pairs at 2.50 Å and none at 4.35 Å)", "energy_meV_per_magnetic_atom": -75}, {"order": "spins opposed in all of the V–V pairs at 2.50 Å and 1/3 at 4.35 Å", "energy_meV_per_magnetic_atom": -58}, {"order": "spins opposed in all of the V–V pairs at 2.50 Å and 2/3 at 4.35 Å (0.8 μB on V)", "energy_meV_per_magnetic_atom": -28}, {"order": "spins opposed in all of the V–V pairs at 2.50 Å and all at 4.35 Å (0.6 μB on V)", "energy_meV_per_magnetic_atom": -13.9}, {"order": "no moments", "energy_meV_per_magnetic_atom": 0}]}, "ground_state": {"method": "r²SCAN", "program": "dft", "energy_above_hull_meV_per_atom": 2}, "notes_on_the_results": {"notes": ["By their coarse meshes of k-points, the list's energies can be several meV off.", "Spins are opposed in all of the V–V pairs at 2.52 Å. The spins form alternating (001) layers, 2.5 Å apart. Only some starts reach its moments, and DFT often gives such a metal moments that the real one lacks, so this one's may not be real.", "This is the lowest state found from 16 collinear starts. The list's distances and energies, per V, are from rougher runs with fewer k-points, on the structure relaxed from parallel spins. With the two compared states relaxed and with the full k-points, this state lies 81 meV per V below the state without moments."]}}